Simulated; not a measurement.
{"series": "Adsorption of SiH2Cl2 on the H-ended close-packed faces of group IV", "what_changes": "the crystal", "about": "These values are gathered from the members' own records, and the series may have further members that aren't given here. A pair of members is compared in the methods that have both. The methods disagree on it if two put it in opposite orders, each by more than any stated margin, and it's otherwise too close to tell if one is within that margin. Signs are counted likewise. A percentage is null where the mean size is within the margin. Agreement between methods doesn't show that they're right.", "quantities": [{"quantity": "adsorption energy, in eV", "methods_and_checks": ["Plane-wave PAW DFT, with one adsorbate in a periodic slab's cell. A learned potential proposed the poses, r²SCAN+rVV10 relaxed the best, and the other functionals took its lowest structure, which they relaxed again on metals and left as it was elsewhere, so another form may be lower in them. Each value is for the lowest structure found in which the adsorbate stays whole, counted from the clean slab and the free adsorbate, and is negative for binding. A member that reacted in every start, or in effect in its lowest structure, is missing. Reactions weren't searched for and no barrier was calculated, so a member with no remark on a lower product may be only metastable too. Members can also differ in their cell, as each one's coverage shows, and unlike surfaces in their slab's thickness and in how fully they're ended."], "members": [{"member": "diamond(111), with one H on each top C atom", "note": "1.1 per nm²; no bond to the surface; its class is unchecked against measurements", "r²SCAN+rVV10": -0.29, "rev-vdW-DF2": -0.26, "RPBE-D3": -0.28, "HSE06-D3": -0.35, "ωB97M-V": -0.36}, {"member": "4H-SiC(000-1), with one H on each top C atom", "note": "1.0 per nm²; no bond to the surface; its class is unchecked against measurements", "r²SCAN+rVV10": -0.29, "rev-vdW-DF2": -0.28, "RPBE-D3": -0.34, "HSE06-D3": -0.43, "ωB97M-V": -0.36}, {"member": "4H-SiC(0001), with one H on each top Si atom", "note": "1.0 per nm²; no bond to the surface; its class is unchecked against measurements", "r²SCAN+rVV10": -0.24, "rev-vdW-DF2": -0.24, "RPBE-D3": -0.26, "HSE06-D3": -0.37, "ωB97M-V": -0.31}, {"member": "Ge(111), with one H on each top Ge atom", "note": "0.8 per nm²; no bond to the surface; its class is unchecked against measurements", "r²SCAN+rVV10": -0.23, "rev-vdW-DF2": -0.23, "RPBE-D3": -0.25, "HSE06-D3": -0.36, "ωB97M-V": -0.29}], "agreement": {"margin": 0.05, "all methods": {"on_each_member's_sign": {"agree": 4, "disagree": 0}, "on_each_pair's_order": {"agree": 0, "disagree": 0, "too_close_to_tell": 6}}, "rev-vdW-DF2 against r²SCAN+rVV10": {"on_each_member's_sign": {"agree": 4, "disagree": 0}, "on_each_pair's_order": {"agree": 0, "disagree": 0, "too_close_to_tell": 6}, "mean_difference": 0.01, "mean_absolute_difference_as_percent_of_the_mean_size": 3.8, "mean_absolute_difference_in_changes_between_members_as_percent_of_their_mean_size": null}, "RPBE-D3 against r²SCAN+rVV10": {"on_each_member's_sign": {"agree": 4, "disagree": 0}, "on_each_pair's_order": {"agree": 1, "disagree": 0, "too_close_to_tell": 5}, "mean_difference": -0.02, "mean_absolute_difference_as_percent_of_the_mean_size": 9.5, "mean_absolute_difference_in_changes_between_members_as_percent_of_their_mean_size": null}, "HSE06-D3 against r²SCAN+rVV10": {"on_each_member's_sign": {"agree": 4, "disagree": 0}, "on_each_pair's_order": {"agree": 1, "disagree": 0, "too_close_to_tell": 5}, "mean_difference": -0.115, "mean_absolute_difference_as_percent_of_the_mean_size": 43.8, "mean_absolute_difference_in_changes_between_members_as_percent_of_their_mean_size": null}, "ωB97M-V against r²SCAN+rVV10": {"on_each_member's_sign": {"agree": 4, "disagree": 0}, "on_each_pair's_order": {"agree": 2, "disagree": 0, "too_close_to_tell": 4}, "mean_difference": -0.0675, "mean_absolute_difference_as_percent_of_the_mean_size": 25.7, "mean_absolute_difference_in_changes_between_members_as_percent_of_their_mean_size": null}}}]}